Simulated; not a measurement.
{"material": "P6/mmm ZrB₂(10-11) on P2₁/c La₂SiO₅(010)", "family": "metals on semiconductors and insulators", "design": {"substrate": "La2SiO5", "film": "ZrB2", "fit": 1}, "method": "One abrupt interface between two stoichiometric slabs in vacuum, at 0 K, with the film strained to the substrate. Indices are on the axes of each space group's standard setting. Each crystal was relaxed beforehand in r²SCAN+rVV10 in VASP. The learned potential PET-MAD ranked its faces and endings, and with D3 chose the arrangement, and but for magnetic metals and some other magnets set the film's thinning and inner displacements and each slab's far face, which DFT holds as they are. r²SCAN+rVV10 in our DFT code (PAW, 480 eV, dipole correction) relaxed up to 6 Å on each side of the interface, and the same atoms of each slab alone, for up to three pairs of endings. The values are those of the pair with the highest work of separation less the cost of its two cuts, which is the potential's less what the bare slabs gain in DFT. Band edges are those of the unstrained bulk crystals in HSE06, plus any spin–orbit shift from r²SCAN in VASP, lined up by the atoms' potentials in each slab's middle, and followed to the interface along any field there.", "check_against_measurements": {"summary": "The barriers were compared with published measurements on 249 pairs, whatever face was measured and with a pair's two barriers related by its measured gap, and were 0.45 eV off for electrons and 0.53 for holes (root mean square), with the largest misses on wide gaps. Their differences between two substrates under one metal beat predicting none, though for electrons only narrowly without the gaps of over 5 eV, but those between two metals on one substrate didn't: they were 0.44 eV off against 0.38, though 70% of those measured at 0.2 eV or more had the right sign. The works were compared with those of 62 pairs, mostly from liquid drops on ceramics or glass and then raised by 28% (the median by which the solid metals' calculated surface energies exceed their liquids' measured surface tensions), and were 0.76 J/m² too high on average, most of all on nitrides, SiC and diamond, and their differences were worse than predicting none (1.04 against 0.54 J/m²). The dipole is unchecked. Where two metals' barriers were calculated to differ by 0.65 eV or more, the measured difference was typically a third of that, so a ranking of metals is the calculation's, and may not hold in real contacts. The 25 electron barriers that were calculated at 0.6 eV or less, with 1.5 eV or more for holes, were 0.5 eV too low on average. About a fifth of the library was added after this comparison: most of its magnets, ordered alloys and semimetals, every crystal of over 24 atoms, and those with Pr, Nd or a noble gas. Eleven electron barriers with those metals, seven of them Cr's, were then 0.77 eV off, or 0.43 without Cr on BN, which was 2.2 eV too low. Three more were stopped unfinished.", "properties": {"electron barrier": {"bar": "missed, with an error in a change of substrate of 0.63 eV, against a bar of 0.40 and 1.31 for predicting no change", "least_change_taken_as_resolved": "0.65 eV"}, "hole barrier": {"bar": "missed, with an error in a change of substrate of 0.80 eV, against a bar of 0.40 and 1.71 for predicting no change", "least_change_taken_as_resolved": "0.8 eV"}}, "failed": {"a barrier's change between two metals on one substrate": "an error of 0.44 eV, against a bar of 0.40 and 0.38 for predicting no change", "work of separation": "an error in a change of 1.04 J/m², against a bar of 0.45 and 0.54 for predicting no change"}}, "known_limit": "Against measurements of liquid metals on crystals with a gap, this method's works of separation did worse than predicting no change. They are those of ideal, clean faces, and can be many times the measured ones, above all on diamond, SiC and nitrides.", "warnings": ["Only those faces of La₂SiO₅ that have small cells were tried, so it may have one of lower energy.", "Nothing tests how far the two crystals would react in time, or whether this interface could be grown. Other faces, endings or oxygen contents can give very different values."], "substrate": {"formula": "La2SiO5", "space_group": "P2_1/c", "lattice_lengths_A": [9.279, 7.502, 7.012], "face": "(010)", "cells_in_the_ending": 1, "outer_planes_before_relaxing": "O, La₂O₂ at 0.8 Å, SiO at 1.3 Å, O at 1.6 Å", "on_the_relaxed_bare_face": "each element's outermost atom lies at a depth of 0.0 Å for O, 0.9 Å for La and 1.2 Å for Si", "hse06_gap_eV": 6.24, "r2scan_rvv10_gap_without_spin_orbit_coupling_eV": 5.07, "spin_orbit_coupling_included": true, "bare_ionisation_energy_eV": 6.88, "bare_electron_affinity_eV": 0.63}, "film": {"formula": "ZrB2", "space_group": "P6/mmm", "lattice_lengths_A": [3.165, 3.165, 3.547], "face": "(10-11)", "cells_in_the_ending": 1, "outer_planes_before_relaxing": "B, Zr at 0.4 Å, B at 0.7 Å, B at 2.2 Å", "on_the_relaxed_bare_face": "each element's outermost atom lies at a depth of 0.0 Å for B and 0.2 Å for Zr", "note": "The lattice lengths are the unstrained crystal's, and the bare levels the strained film's.", "bare_work_function_eV": 4.13}, "fit": "9 cells of ZrB₂(10-11) on 2 of La₂SiO₅(010), with [1-210] along [100], in 123.3 Å² and 322 atoms; the film is strained by −0.9% and −2.5% in the plane and +0.4% along its normal", "values": {"electron_barrier_eV": 2.07, "hole_barrier_eV": 4.18, "work_of_separation_J_per_m2": 1.12, "shortest_distance_across_A": 1.54, "interface_dipole_eV": 1.43}, "standard_errors": {}, "definitions": {"electron_barrier_eV": "The substrate's conduction edge less the Fermi level.", "hole_barrier_eV": "The Fermi level less the substrate's valence edge.", "work_of_separation_J_per_m2": "The energy to part the interface into two relaxed slabs, with the film still strained.", "shortest_distance_across_A": "The shortest distance between an atom of the substrate and one of the film.", "interface_dipole_eV": "How far joining raises the film's levels against the substrate's, from where a common vacuum level puts them."}, "search": ["the learned potential PET-MAD, with D3's dispersion, relaxed 32 placings, and has a work of separation of 1.41 J/m² for this one", "La₂SiO₅ ends, before relaxing and in one cell of its face, in O, La₂O₂ at 0.8 Å, SiO at 1.3 Å, O at 1.6 Å", "ZrB₂ ends, before relaxing and in one cell of its face, in B, Zr at 0.4 Å, B at 0.7 Å, B at 2.2 Å"], "other_endings": [], "bonding": "shortest distance across 1.54 Å (B–O, the film's atom first); contacts within 1.17 times their covalent radii and 0.7 Å of both atoms' shortest: B–O 0.8 per nm² at 1.54 Å, Zr–O 3.2 per nm² at 2.11–2.48 Å, B–La 4.1 per nm² at 2.85–3.13 Å, Zr–La 1.6 per nm² at 3.39–3.52 Å", "structure": {"cell_A": [[-2.962, 8.794, 0.0], [-14.023, 0.0, 0.0], [0.0, 0.0, 44.8]], "symbols": "O La O O La Si O O O O Si La O O La O O La O O La Si O O O O Si La O O La O O La O O La Si O O O O Si La O O La O O La O O La Si O O O O Si La O O La O O La O O La Si O O O O Si La O O La O O La O O La Si O O O O Si La O O La O O La O O La Si O O O O Si La O O La O O La O O La Si O O O O Si La O O La O O La O O La Si O O O O Si La O O La O O La O O La Si O O O O Si La O O La O B Zr B B Zr B B Zr B B Zr B B Zr B B Zr B B Zr B B Zr B B Zr B B Zr B B Zr B B Zr B B Zr B B Zr B B Zr B B Zr B B Zr B B Zr B B Zr B B Zr B B Zr B B Zr B B Zr B B Zr B B Zr B B Zr B B Zr B B Zr B B Zr B B Zr B B Zr B B Zr B B Zr B B Zr B B Zr B B Zr B B Zr B B Zr B B Zr B B Zr B B Zr B B Zr B B Zr B B Zr B B Zr B B Zr B B Zr B B Zr B B Zr B B Zr B B Zr B B Zr B B Zr B B Zr B", "substrate_atoms": 160, "positions_from_the_learned_potential_A": [[-7.29, 3.74, 6.65], [-6.09, 5.48, 7.7], [-14.21, 1.08, 7.44], [-5.99, 7.81, 7.45], [-8.11, 8.63, 7.49], [-7.39, 2.65, 7.8], [-8.26, 6.3, 7.88], [-3.75, 5.42, 8.23], [-6.21, 3.13, 8.86], [-1.72, 2.62, 8.8], [-2.46, 6.11, 8.95], [-1.85, 0.14, 9.13], [-4.22, 0.94, 9.25], [-9.67, 7.7, 9.36], [-3.92, 3.39, 9.64], [-2.1, 5.21, 10.25], [-5.68, 5.25, 10.29], [-7.49, 3.4, 11.01], [-6.06, 7.77, 11.15], [-0.67, 1.0, 11.17], [-5.44, 0.08, 11.19], [-5.89, 6.2, 11.57], [-5.29, 2.57, 11.62], [-2.82, 3.19, 11.89], [-7.14, 5.59, 12.43], [-4.66, 6.22, 12.68], [-4.1, 2.63, 12.73], [-4.57, 8.69, 13.08], [-9.31, 7.8, 13.09], [-3.9, 1.05, 13.14], [-2.47, 5.37, 13.3], [-4.34, 3.58, 14.0], [-7.84, 3.58, 14.04], [-5.97, 5.37, 14.74], [-0.39, 1.05, 14.9], [-5.81, 7.8, 14.95], [-8.07, 8.69, 14.96], [-7.6, 2.63, 15.31], [-8.17, 6.22, 15.36], [-3.64, 5.59, 15.61], [-6.34, 3.2, 16.18], [-1.8, 2.58, 16.43], [-2.37, 6.17, 16.48], [-1.9, 0.1, 16.83], [-4.17, 0.99, 16.84], [-9.58, 7.74, 16.89], [-4.0, 3.42, 17.05], [-2.13, 5.21, 17.75], [-5.64, 5.21, 17.79], [-7.51, 3.42, 18.49], [-6.07, 7.74, 18.65], [-0.66, 0.99, 18.7], [-5.41, 0.1, 18.71], [-5.88, 6.17, 19.06], [-5.31, 2.58, 19.12], [-2.83, 3.2, 19.37], [-7.12, 5.51, 19.98], [-4.72, 6.26, 20.23], [-4.11, 2.66, 20.25], [-4.6, 8.76, 20.59], [-9.25, 7.83, 20.71], [-3.96, 1.12, 20.78], [-2.47, 5.39, 20.63], [-4.3, 3.71, 21.47], [-8.65, 3.4, 22.42], [-5.99, 5.51, 22.29], [-14.3, 1.09, 22.32], [-5.78, 7.86, 22.58], [-8.06, 8.73, 22.73], [-7.66, 2.48, 23.31], [-8.23, 6.34, 22.99], [-3.8, 5.59, 23.59], [-6.22, 3.23, 23.46], [-1.87, 2.65, 23.49], [-2.37, 6.25, 24.02], [-1.61, 0.36, 24.39], [-3.87, 1.01, 24.66], [-9.83, 7.49, 24.77], [-3.96, 3.25, 24.19], [-15.75, 5.63, 25.45], [-14.3, 3.74, 6.65], [-13.11, 5.48, 7.7], [-7.19, 1.08, 7.44], [-13.0, 7.81, 7.45], [-15.13, 8.63, 7.49], [-14.4, 2.65, 7.8], [-15.27, 6.3, 7.88], [-10.76, 5.42, 8.23], [-13.22, 3.13, 8.86], [-8.73, 2.62, 8.8], [-9.47, 6.11, 8.95], [-8.86, 0.14, 9.13], [-11.23, 0.94, 9.25], [-2.66, 7.7, 9.36], [-10.93, 3.39, 9.64], [-9.12, 5.21, 10.25], [-12.69, 5.25, 10.29], [-14.5, 3.4, 11.01], [-13.08, 7.77, 11.15], [-7.68, 1.0, 11.17], [-12.45, 0.08, 11.19], [-12.9, 6.2, 11.57], [-12.31, 2.57, 11.62], [-9.83, 3.19, 11.89], [-14.15, 5.59, 12.43], [-11.68, 6.22, 12.68], [-11.11, 2.63, 12.73], [-11.58, 8.69, 13.08], [-16.33, 7.8, 13.09], [-10.91, 1.05, 13.14], [-9.48, 5.37, 13.3], [-11.35, 3.58, 14.0], [-14.85, 3.58, 14.04], [-12.98, 5.37, 14.74], [-7.41, 1.05, 14.9], [-12.82, 7.8, 14.95], [-15.08, 8.69, 14.96], [-14.61, 2.63, 15.31], [-15.18, 6.22, 15.36], [-10.65, 5.59, 15.61], [-13.35, 3.2, 16.18], [-8.82, 2.58, 16.43], [-9.38, 6.17, 16.48], [-8.91, 0.1, 16.83], [-11.18, 0.99, 16.84], [-16.59, 7.74, 16.89], [-11.01, 3.42, 17.05], [-9.14, 5.21, 17.75], [-12.65, 5.21, 17.79], [-14.52, 3.42, 18.49], [-13.09, 7.74, 18.65], [-7.67, 0.99, 18.7], [-12.42, 0.1, 18.71], [-12.89, 6.17, 19.06], [-12.32, 2.58, 19.12], [-9.84, 3.2, 19.37], [-14.19, 5.66, 19.89], [-11.64, 6.19, 20.13], [-11.1, 2.6, 20.2], [-11.54, 8.72, 20.59], [-16.43, 7.74, 20.5], [-10.89, 1.04, 20.58], [-9.52, 5.39, 20.85], [-11.36, 3.58, 21.45], [-14.7, 3.52, 21.26], [-13.05, 5.29, 22.07], [-7.44, 0.98, 22.58], [-12.93, 7.63, 22.23], [-15.14, 8.59, 22.34], [-14.52, 2.69, 22.63], [-15.35, 6.0, 22.8], [-10.76, 5.73, 23.04], [-13.3, 3.31, 23.51], [-8.39, 1.99, 24.72], [-9.5, 6.09, 24.02], [-12.03, 8.46, 24.17], [-10.92, 0.97, 23.8], [-16.52, 7.84, 24.17], [-10.83, 3.15, 24.02], [-9.24, 4.8, 24.93], [-7.21, 5.31, 38.15], [-9.48, 6.16, 37.91], [-7.14, 6.98, 37.66], [-6.06, 7.35, 36.11], [-7.4, 5.25, 35.72], [-9.72, 6.07, 35.41], [-8.69, 6.43, 33.93], [-6.33, 7.26, 33.58], [-7.68, 5.15, 33.22], [-6.64, 5.51, 31.77], [-8.98, 6.33, 31.42], [-6.61, 7.16, 31.07], [-9.28, 4.59, 29.58], [-6.92, 5.41, 29.31], [-9.26, 6.23, 28.89], [-8.16, 6.61, 27.43], [-9.49, 4.53, 27.0], [-7.09, 5.35, 26.91], [-2.53, 5.31, 38.15], [-4.8, 6.16, 37.91], [-2.46, 6.98, 37.66], [-15.41, 7.35, 36.11], [-2.73, 5.25, 35.72], [-5.05, 6.07, 35.41], [-4.01, 6.43, 33.93], [-15.68, 7.26, 33.58], [-3.01, 5.15, 33.22], [-1.96, 5.51, 31.77], [-4.29, 6.33, 31.41], [-15.97, 7.15, 31.04], [-4.59, 4.58, 29.6], [-2.23, 5.41, 29.22], [-4.55, 6.23, 28.9], [-3.53, 6.61, 27.37], [-4.89, 4.5, 27.19], [-2.58, 5.3, 26.69], [-11.88, 5.31, 38.15], [-14.15, 6.16, 37.91], [-11.81, 6.98, 37.66], [-10.74, 7.35, 36.11], [-12.08, 5.25, 35.72], [-14.4, 6.07, 35.41], [-13.36, 6.43, 33.93], [-11.01, 7.26, 33.58], [-12.36, 5.15, 33.22], [-11.31, 5.51, 31.77], [-13.65, 6.33, 31.4], [-11.3, 7.16, 31.04], [-13.95, 4.59, 29.55], [-11.61, 5.41, 29.24], [-13.93, 6.24, 28.85], [-12.83, 6.63, 27.31], [-14.17, 4.51, 27.02], [-11.82, 5.35, 26.79], [-8.2, 8.24, 38.15], [-7.5, 0.3, 37.91], [-5.16, 1.12, 37.66], [-4.09, 1.49, 36.11], [-8.39, 8.18, 35.72], [-7.75, 0.21, 35.41], [-6.71, 0.57, 33.93], [-4.36, 1.4, 33.58], [-8.67, 8.08, 33.22], [-7.62, 8.44, 31.77], [-7.0, 0.47, 31.41], [-4.64, 1.3, 31.06], [-10.27, 7.52, 29.57], [-7.91, 8.35, 29.31], [-7.28, 0.38, 28.86], [-6.2, 0.75, 27.38], [-10.44, 7.44, 27.01], [-8.1, 8.25, 26.96], [-3.52, 8.24, 38.15], [-2.83, 0.3, 37.91], [-0.49, 1.12, 37.66], [-13.44, 1.49, 36.11], [-3.72, 8.18, 35.72], [-3.08, 0.21, 35.41], [-2.04, 0.57, 33.93], [-13.71, 1.4, 33.58], [-3.99, 8.08, 33.22], [-2.95, 8.44, 31.77], [-2.32, 0.47, 31.41], [-14.0, 1.3, 31.05], [-5.58, 7.52, 29.6], [-3.23, 8.35, 29.27], [-2.6, 0.38, 28.89], [-1.54, 0.73, 27.36], [-5.85, 7.4, 27.16], [-3.48, 8.25, 26.88], [-12.87, 8.24, 38.15], [-12.18, 0.3, 37.91], [-9.84, 1.12, 37.66], [-8.76, 1.49, 36.11], [-13.06, 8.18, 35.72], [-12.42, 0.21, 35.41], [-11.39, 0.57, 33.93], [-9.03, 1.4, 33.58], [-13.34, 8.08, 33.22], [-12.3, 8.44, 31.77], [-11.68, 0.47, 31.4], [-9.32, 1.29, 31.04], [-14.94, 7.52, 29.55], [-12.58, 8.35, 29.24], [-11.94, 0.38, 28.87], [-10.86, 0.76, 27.34], [-15.16, 7.46, 27.02], [-12.77, 8.29, 26.82], [-6.22, 2.38, 38.15], [-8.49, 3.23, 37.91], [-6.15, 4.05, 37.66], [-5.08, 4.42, 36.11], [-6.42, 2.31, 35.72], [-8.74, 3.14, 35.41], [-7.7, 3.5, 33.93], [-5.34, 4.33, 33.58], [-6.69, 2.22, 33.22], [-5.65, 2.58, 31.77], [-7.99, 3.4, 31.41], [-5.63, 4.22, 31.07], [-8.29, 1.66, 29.56], [-5.93, 2.48, 29.29], [-8.26, 3.3, 28.87], [-7.18, 3.69, 27.4], [-8.5, 1.64, 26.94], [-6.1, 2.43, 26.86], [-1.55, 2.38, 38.15], [-3.81, 3.23, 37.91], [-1.47, 4.05, 37.66], [-14.43, 4.42, 36.11], [-1.74, 2.31, 35.72], [-4.06, 3.14, 35.41], [-3.02, 3.5, 33.93], [-14.69, 4.33, 33.58], [-2.02, 2.22, 33.22], [-0.98, 2.58, 31.77], [-3.31, 3.4, 31.41], [-14.99, 4.23, 31.04], [-3.61, 1.66, 29.58], [-1.27, 2.48, 29.24], [-3.57, 3.29, 28.86], [-2.56, 3.63, 27.27], [-3.88, 1.49, 26.99], [-1.48, 2.38, 26.76], [-10.9, 2.38, 38.15], [-13.16, 3.23, 37.91], [-10.82, 4.05, 37.66], [-9.75, 4.42, 36.11], [-11.09, 2.31, 35.72], [-13.41, 3.14, 35.41], [-12.37, 3.5, 33.93], [-10.02, 4.33, 33.58], [-11.37, 2.22, 33.22], [-10.32, 2.58, 31.77], [-12.67, 3.4, 31.4], [-10.31, 4.23, 31.05], [-12.96, 1.66, 29.57], [-10.61, 2.49, 29.25], [-12.94, 3.31, 28.86], [-11.86, 3.69, 27.31], [-13.19, 1.58, 27.09], [-10.83, 2.42, 26.84]], "relaxed_positions_A": [[-7.29, 3.74, 6.65], [-6.09, 5.48, 7.7], [-14.21, 1.08, 7.44], [-5.99, 7.81, 7.45], [-8.11, 8.63, 7.49], [-7.39, 2.65, 7.8], [-8.26, 6.3, 7.88], [-3.75, 5.42, 8.23], [-6.21, 3.13, 8.86], [-1.72, 2.62, 8.8], [-2.46, 6.11, 8.95], [-1.85, 0.14, 9.13], [-4.22, 0.94, 9.25], [-9.67, 7.7, 9.36], [-3.92, 3.39, 9.64], [-2.1, 5.21, 10.25], [-5.68, 5.25, 10.29], [-7.49, 3.4, 11.01], [-6.06, 7.77, 11.15], [-0.67, 1.0, 11.17], [-5.44, 0.08, 11.19], [-5.89, 6.2, 11.57], [-5.29, 2.57, 11.62], [-2.82, 3.19, 11.89], [-7.14, 5.59, 12.43], [-4.66, 6.22, 12.68], [-4.1, 2.63, 12.73], [-4.57, 8.69, 13.08], [-9.31, 7.8, 13.09], [-3.9, 1.05, 13.14], [-2.47, 5.37, 13.3], [-4.34, 3.58, 14.0], [-7.84, 3.58, 14.04], [-5.97, 5.37, 14.74], [-0.39, 1.05, 14.9], [-5.81, 7.8, 14.95], [-8.07, 8.69, 14.96], [-7.6, 2.63, 15.31], [-8.17, 6.22, 15.36], [-3.64, 5.59, 15.61], [-6.34, 3.2, 16.18], [-1.8, 2.58, 16.43], [-2.37, 6.17, 16.48], [-1.9, 0.1, 16.83], [-4.17, 0.99, 16.84], [-9.58, 7.74, 16.89], [-4.0, 3.42, 17.05], [-2.13, 5.21, 17.75], [-5.64, 5.21, 17.79], [-7.51, 3.42, 18.49], [-6.07, 7.74, 18.65], [-0.66, 0.99, 18.7], [-5.41, 0.1, 18.71], [-5.88, 6.17, 19.06], [-5.31, 2.58, 19.12], [-2.83, 3.2, 19.37], [-7.11, 5.49, 19.97], [-4.71, 6.25, 20.22], [-4.1, 2.65, 20.25], [-4.59, 8.74, 20.61], [-9.27, 7.83, 20.66], [-3.94, 1.1, 20.76], [-2.48, 5.37, 20.71], [-4.3, 3.7, 21.47], [-8.6, 3.43, 22.38], [-6.0, 5.49, 22.33], [-14.28, 1.07, 22.3], [-5.76, 7.85, 22.59], [-8.04, 8.75, 22.76], [-7.63, 2.5, 23.3], [-8.23, 6.34, 22.95], [-3.73, 5.59, 23.48], [-6.2, 3.25, 23.48], [-1.85, 2.62, 23.47], [-2.35, 6.25, 24.02], [-1.61, 0.36, 24.41], [-3.92, 1.05, 24.56], [-9.77, 7.51, 24.77], [-3.92, 3.27, 24.21], [-15.79, 5.62, 25.49], [-14.3, 3.74, 6.65], [-13.11, 5.48, 7.7], [-7.19, 1.08, 7.44], [-13.0, 7.81, 7.45], [-15.13, 8.63, 7.49], [-14.4, 2.65, 7.8], [-15.27, 6.3, 7.88], [-10.76, 5.42, 8.23], [-13.22, 3.13, 8.86], [-8.73, 2.62, 8.8], [-9.47, 6.11, 8.95], [-8.86, 0.14, 9.13], [-11.23, 0.94, 9.25], [-2.66, 7.7, 9.36], [-10.93, 3.39, 9.64], [-9.12, 5.21, 10.25], [-12.69, 5.25, 10.29], [-14.5, 3.4, 11.01], [-13.08, 7.77, 11.15], [-7.68, 1.0, 11.17], [-12.45, 0.08, 11.19], [-12.9, 6.2, 11.57], [-12.31, 2.57, 11.62], [-9.83, 3.19, 11.89], [-14.15, 5.59, 12.43], [-11.68, 6.22, 12.68], [-11.11, 2.63, 12.73], [-11.58, 8.69, 13.08], [-16.33, 7.8, 13.09], [-10.91, 1.05, 13.14], [-9.48, 5.37, 13.3], [-11.35, 3.58, 14.0], [-14.85, 3.58, 14.04], [-12.98, 5.37, 14.74], [-7.41, 1.05, 14.9], [-12.82, 7.8, 14.95], [-15.08, 8.69, 14.96], [-14.61, 2.63, 15.31], [-15.18, 6.22, 15.36], [-10.65, 5.59, 15.61], [-13.35, 3.2, 16.18], [-8.82, 2.58, 16.43], [-9.38, 6.17, 16.48], [-8.91, 0.1, 16.83], [-11.18, 0.99, 16.84], [-16.59, 7.74, 16.89], [-11.01, 3.42, 17.05], [-9.14, 5.21, 17.75], [-12.65, 5.21, 17.79], [-14.52, 3.42, 18.49], [-13.09, 7.74, 18.65], [-7.67, 0.99, 18.7], [-12.42, 0.1, 18.71], [-12.89, 6.17, 19.06], [-12.32, 2.58, 19.12], [-9.84, 3.2, 19.37], [-14.19, 5.65, 19.88], [-11.64, 6.19, 20.12], [-11.1, 2.61, 20.21], [-11.54, 8.71, 20.59], [-16.4, 7.73, 20.5], [-10.89, 1.04, 20.59], [-9.5, 5.4, 20.86], [-11.33, 3.58, 21.46], [-14.69, 3.51, 21.24], [-13.02, 5.28, 22.07], [-7.41, 1.01, 22.56], [-12.92, 7.63, 22.23], [-15.11, 8.6, 22.38], [-14.5, 2.67, 22.61], [-15.27, 6.01, 22.85], [-10.75, 5.74, 23.05], [-13.28, 3.3, 23.48], [-8.38, 2.01, 24.69], [-9.47, 6.1, 24.02], [-11.95, 8.48, 24.13], [-10.89, 0.95, 23.84], [-16.51, 7.84, 24.19], [-10.79, 3.14, 24.0], [-9.21, 4.81, 24.94], [-7.28, 5.31, 38.2], [-9.54, 6.16, 37.96], [-7.2, 6.98, 37.71], [-6.13, 7.35, 36.16], [-7.47, 5.25, 35.77], [-9.79, 6.07, 35.46], [-8.75, 6.44, 33.98], [-6.4, 7.26, 33.63], [-7.75, 5.15, 33.27], [-6.7, 5.51, 31.82], [-9.04, 6.33, 31.46], [-6.67, 7.16, 31.11], [-9.32, 4.6, 29.62], [-6.97, 5.42, 29.33], [-9.3, 6.24, 28.91], [-8.18, 6.62, 27.5], [-9.55, 4.54, 27.0], [-7.12, 5.37, 26.92], [-2.6, 5.31, 38.2], [-4.87, 6.16, 37.96], [-2.53, 6.98, 37.71], [-15.48, 7.35, 36.16], [-2.79, 5.25, 35.77], [-5.12, 6.07, 35.46], [-4.08, 6.44, 33.98], [-15.75, 7.26, 33.63], [-3.07, 5.15, 33.27], [-2.03, 5.51, 31.82], [-4.35, 6.34, 31.45], [-16.02, 7.16, 31.09], [-4.63, 4.59, 29.63], [-2.28, 5.42, 29.24], [-4.6, 6.25, 28.92], [-3.56, 6.63, 27.41], [-4.93, 4.51, 27.19], [-2.63, 5.31, 26.73], [-11.95, 5.31, 38.2], [-14.22, 6.16, 37.96], [-11.88, 6.98, 37.71], [-10.81, 7.35, 36.16], [-12.14, 5.25, 35.77], [-14.47, 6.07, 35.46], [-13.43, 6.44, 33.98], [-11.07, 7.26, 33.63], [-12.42, 5.15, 33.27], [-11.38, 5.51, 31.82], [-13.71, 6.34, 31.45], [-11.35, 7.17, 31.09], [-13.99, 4.6, 29.58], [-11.65, 5.43, 29.28], [-13.95, 6.26, 28.87], [-12.86, 6.65, 27.38], [-14.23, 4.51, 27.03], [-11.85, 5.37, 26.82], [-8.26, 8.24, 38.2], [-7.57, 0.3, 37.96], [-5.23, 1.12, 37.71], [-4.16, 1.49, 36.16], [-8.46, 8.18, 35.77], [-7.82, 0.21, 35.46], [-6.78, 0.57, 33.98], [-4.42, 1.4, 33.63], [-8.74, 8.08, 33.27], [-7.69, 8.45, 31.82], [-7.06, 0.48, 31.45], [-4.7, 1.31, 31.11], [-10.31, 7.53, 29.61], [-7.96, 8.36, 29.34], [-7.33, 0.39, 28.87], [-6.23, 0.76, 27.43], [-10.49, 7.44, 27.03], [-8.12, 8.26, 26.97], [-3.59, 8.24, 38.2], [-2.89, 0.3, 37.96], [-0.55, 1.12, 37.71], [-13.51, 1.49, 36.16], [-3.78, 8.18, 35.77], [-3.14, 0.21, 35.46], [-2.1, 0.57, 33.98], [-13.77, 1.4, 33.63], [-4.06, 8.08, 33.27], [-3.02, 8.45, 31.82], [-2.38, 0.48, 31.46], [-14.05, 1.31, 31.1], [-5.63, 7.53, 29.64], [-3.28, 8.36, 29.3], [-2.65, 0.39, 28.92], [-1.59, 0.75, 27.4], [-5.88, 7.41, 27.19], [-3.49, 8.29, 26.9], [-12.94, 8.24, 38.2], [-12.24, 0.3, 37.96], [-9.9, 1.12, 37.71], [-8.83, 1.49, 36.16], [-13.13, 8.18, 35.77], [-12.49, 0.21, 35.46], [-11.45, 0.57, 33.98], [-9.1, 1.4, 33.63], [-13.41, 8.08, 33.27], [-12.37, 8.45, 31.82], [-11.73, 0.47, 31.45], [-9.37, 1.3, 31.09], [-14.97, 7.53, 29.59], [-12.63, 8.36, 29.28], [-11.97, 0.39, 28.9], [-10.89, 0.78, 27.4], [-15.23, 7.47, 27.05], [-12.78, 8.31, 26.85], [-6.29, 2.38, 38.2], [-8.56, 3.23, 37.96], [-6.21, 4.05, 37.71], [-5.14, 4.42, 36.16], [-6.48, 2.32, 35.77], [-8.8, 3.14, 35.46], [-7.76, 3.5, 33.98], [-5.41, 4.33, 33.63], [-6.76, 2.22, 33.27], [-5.72, 2.58, 31.82], [-8.05, 3.4, 31.46], [-5.68, 4.23, 31.11], [-8.33, 1.67, 29.6], [-5.98, 2.49, 29.31], [-8.31, 3.31, 28.89], [-7.21, 3.7, 27.47], [-8.56, 1.65, 26.94], [-6.14, 2.45, 26.9], [-1.61, 2.38, 38.2], [-3.88, 3.23, 37.96], [-1.54, 4.05, 37.71], [-14.49, 4.42, 36.16], [-1.81, 2.32, 35.77], [-4.13, 3.14, 35.46], [-3.09, 3.5, 33.98], [-14.76, 4.33, 33.63], [-2.09, 2.22, 33.27], [-1.04, 2.58, 31.82], [-3.36, 3.41, 31.44], [-15.04, 4.24, 31.09], [-3.66, 1.66, 29.62], [-1.3, 2.49, 29.27], [-3.62, 3.3, 28.88], [-2.59, 3.65, 27.33], [-3.92, 1.5, 27.0], [-1.51, 2.4, 26.79], [-10.96, 2.38, 38.2], [-13.23, 3.23, 37.96], [-10.89, 4.05, 37.71], [-9.82, 4.42, 36.16], [-11.16, 2.32, 35.77], [-13.48, 3.14, 35.46], [-12.44, 3.5, 33.98], [-10.09, 4.33, 33.63], [-11.44, 2.22, 33.27], [-10.39, 2.58, 31.82], [-12.72, 3.41, 31.45], [-10.36, 4.23, 31.09], [-13.0, 1.67, 29.6], [-10.66, 2.5, 29.28], [-12.97, 3.33, 28.89], [-11.9, 3.71, 27.39], [-13.24, 1.59, 27.12], [-10.86, 2.44, 26.86]], "largest_force_eV_per_A": 0.044}, "run_times": ["structure search with the learned potential PET-MAD and D3 (322 atoms): 708 s on 16 vCPUs (Intel Xeon).", "r²SCAN+rVV10 potentials and edges of a bulk crystal in our DFT code (32 atoms): 19 s on 16 vCPUs (Intel Xeon).", "HSE06 band edges of a bulk crystal in our DFT code (32 atoms): 12 s on 60 vCPUs (AMD EPYC).", "r²SCAN+rVV10 relaxation of a slab in our DFT code, 3 runs (160 to 322 atoms): 162 to 2,253 s each on 16 vCPUs (Intel Xeon).", "r²SCAN+rVV10 single point of a slab in our DFT code (322 atoms): 473 s on 60 vCPUs (Intel Xeon).", "r²SCAN+rVV10 single point of a slab in our DFT code, 2 runs (160 to 162 atoms): 78 to 340 s each on 16 vCPUs (Intel Xeon)."]}